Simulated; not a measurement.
{"formula": "Cs2TiTe2Se", "space_group": "P-1", "property": "band gap", "method": {"name": "HSE06, without phonons or spin–orbit coupling, but for the values that name the coupling", "program": "dft", "known_error": "In our tests on 150 semiconductors to which it gave 1 to 4 eV, HSE06 missed the measured gap by 0.3 eV on average, and was up to about 1 eV too narrow in ionic ones."}, "notes": ["HSE06's band edges were sought on its k-mesh, at points where the ground state's bands lie at or near their edges, and where its own levels pointed to a narrower gap. So a place that symmetry doesn't fix is usually taken from those bands, and is only rough.", "The change that spin–orbit coupling makes to the gap is from HSE06 made self-consistent with it.", "Coordinates of k are in the reciprocal axes of the conventional cell."], "structure": {"cell": {"a": 7.713, "b": 8.193, "c": 9.503, "alpha": 73.83, "beta": 70.59, "gamma": 68.42}, "sites": [["Cs", "2i", 0.0808, 0.1799, 0.1589], ["Cs", "2i", 0.3639, 0.5473, 0.3166], ["Ti", "2i", 0.3772, 0.0477, 0.6699], ["Te", "2i", 0.1485, 0.3527, 0.7282], ["Te", "2i", 0.3931, 0.8214, 0.9145], ["Se", "2i", 0.3048, 0.9328, 0.4894]], "relaxed_in": "r²SCAN+rVV10", "starting_structure": "a guess, made by putting other elements into another crystal's structure, and relaxing or resizing it with learned potentials"}, "values": {"band_gap_eV": 1.66, "gap_type": "indirect, but nearly direct", "valence_top_at": "near k = (0.1, 0.32, 0.35)", "conduction_bottom_at": "Γ", "least_direct_gap_eV": 1.67, "least_direct_gap_at": "near k = (0.06, 0.29, 0.31)", "band_gap_with_spin_orbit_eV": 1.61, "gap_type_with_spin_orbit": "direct, or nearly so", "least_direct_gap_with_spin_orbit_eV": 1.61}, "ground_state": {"method": "r²SCAN+rVV10", "program": "dft", "energy_above_hull_meV_per_atom": 32, "band_gap_eV": 1.02, "band_gap_with_spin_orbit_eV": 0.98, "magnetic_order": "none"}, "run_times": {"this_property": ["HSE06 single point with band energies (12 atoms, 3×3×3 k-mesh, bands at 11 k-points): 29 s on 32 vCPUs (Intel Xeon).", "HSE06 single point with band energies (12 atoms, 12 k-points, bands at 2 k-points): 23 s on 16 vCPUs (Intel Xeon).", "HSE06+SOC single point with band energies (12 atoms, 12 k-points, bands at 2 k-points): 4.0 min on 32 vCPUs (Intel Xeon).", "Together these used 2.5 vCPU-hours."]}}